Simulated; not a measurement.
{"material": "Fm-3m PbS(110) on P2/c ScTaO₄(110)", "family": "junctions of semiconductors and insulators", "design": {"substrate": "ScTaO4", "film": "PbS", "fit": 1}, "method": "One abrupt interface between two stoichiometric slabs in vacuum, at 0 K, with the film strained to the substrate. Indices are on the axes of each space group's standard setting. Each crystal was relaxed beforehand in r²SCAN+rVV10 in VASP. The learned potential PET-MAD ranked its faces and endings, and with D3 chose the arrangement, and but for magnetic metals and some other magnets set the film's thinning and inner displacements and each slab's far face, which DFT holds as they are. r²SCAN+rVV10 in our DFT code (PAW, 480 eV, dipole correction) relaxed up to 6 Å on each side of the interface, and the same atoms of each slab alone, for up to three pairs of endings. The values are those of the pair with the highest work of separation less the cost of its two cuts, which is the potential's. Band edges are those of the unstrained bulk crystals in HSE06, plus any spin–orbit shift, lined up by the atoms' potentials in each slab's middle, and followed to the interface along any field there. The spin–orbit shifts of PbS are HSE06's own, on that build. They're how far the whole zone's edges move, against the mean potential, when the coupling is turned on. The spin–orbit shifts of ScTaO₄ are from r²SCAN in VASP.", "check_against_measurements": {"summary": "The valence offsets were compared with published measurements on 103 pairs, whatever face was measured, and the conduction offsets on 40, many of them derived from measured gaps. They were 0.91 and 0.93 eV off (root mean square). Half of the valence offsets were within 0.38 eV, but 19 missed by over 1 eV, and the worst by 3.9 eV. Sorted afterwards, those with a face that is said to be made neutral by a partly filled plane, or with a warning of a field, did no better than predicting no change, and those with a gap of over 6 eV were about 1.2 eV off. The work and the dipole are unchecked. About a fifth of the library was added after this comparison: most of its magnets, ordered alloys and semimetals, every crystal of over 24 atoms, and those with Pr, Nd or a noble gas.", "properties": {"valence offset": {"bar": "missed, with a mean error in a change of 0.92 eV, against a bar of 0.35 and 1.76 for predicting no change", "least_change_taken_as_resolved": "0.95 eV"}, "conduction offset": {"bar": "missed, with a mean error in a change of 0.70 eV, against a bar of 0.35 and 1.42 for predicting no change", "least_change_taken_as_resolved": "0.95 eV"}}}, "known_limit": "Our DFT code often warns that a k-mesh, which is shifted off Γ, lacks the crystal's symmetry. For 107 bulk crystals with that warning, the HSE06 gaps were within 0.1 eV of VASP's. Its effect on the slabs is untested.", "warnings": ["Nothing tests how far the two crystals would react in time, or whether this interface could be grown. Other faces, endings or oxygen contents can give very different values."], "caution": "Some of these results are doubtful; see the notes after them.", "substrate": {"formula": "ScTaO4", "space_group": "P2/c", "lattice_lengths_A": [4.803, 5.675, 5.108], "face": "(110)", "cells_in_the_ending": 1, "outer_planes_before_relaxing": "ScTaO₂, O₂ at 0.8 Å, O₂ at 2.0 Å, ScTaO₂ at 2.7 Å", "on_the_relaxed_bare_face": "each element's outermost atom lies at a depth of 0.0 Å for O, 0.6 Å for Sc and 0.7 Å for Ta", "hse06_gap_eV": 5.79, "r2scan_rvv10_gap_without_spin_orbit_coupling_eV": 4.66, "spin_orbit_coupling_included": true, "bare_ionisation_energy_eV": 8.08, "bare_electron_affinity_eV": 2.29}, "film": {"formula": "PbS", "space_group": "Fm-3m", "lattice_lengths_A": [5.944, 5.944, 5.944], "face": "(110)", "cells_in_the_ending": 1, "outer_planes_before_relaxing": "PbS, PbS at 2.1 Å", "on_the_relaxed_bare_face": "each element's outermost atom lies at a depth of 0.0 Å for Pb and 0.1 Å for S", "note": "The lattice lengths are the unstrained crystal's, and the bare levels the strained film's.", "hse06_gap_eV": 0.3, "r2scan_rvv10_gap_without_spin_orbit_coupling_eV": 0.59, "spin_orbit_coupling_included": true, "bare_ionisation_energy_eV": 4.56, "bare_electron_affinity_eV": 4.26}, "fit": "3 cells of PbS(110) on 2 of ScTaO₄(110), with [1-1-2] along [1-10], in 76.0 Å² and 186 atoms; the film is strained by +2.3% and −1.0% in the plane and −0.7% along its normal", "values": {"valence_offset_eV": 3.4, "conduction_offset_eV": -2.08, "work_of_separation_J_per_m2": 0.55, "shortest_distance_across_A": 2.38, "interface_dipole_eV": -0.11, "alignment": "straddling (type I), with the lower conduction edge in PbS and the higher valence edge in PbS"}, "standard_errors": {}, "definitions": {"valence_offset_eV": "The film's valence edge less the substrate's.", "conduction_offset_eV": "The film's conduction edge less the substrate's.", "work_of_separation_J_per_m2": "The energy to part the interface into two relaxed slabs, with the film still strained.", "shortest_distance_across_A": "The shortest distance between an atom of the substrate and one of the film.", "interface_dipole_eV": "How far joining raises the film's levels against the substrate's, from where a common vacuum level puts them."}, "search": ["the learned potential PET-MAD, with D3's dispersion, relaxed 32 placings, and has a work of separation of 0.56 J/m² for this one", "ScTaO₄ ends, before relaxing and in one cell of its face, in ScTaO₂, O₂ at 0.8 Å, O₂ at 2.0 Å, ScTaO₂ at 2.7 Å", "PbS ends, before relaxing and in one cell of its face, in PbS, PbS at 2.1 Å"], "other_endings": [], "bonding": "shortest distance across 2.38 Å (Pb–O, the film's atom first); contacts within 1.17 times their covalent radii and 0.7 Å of both atoms' shortest: Pb–O 2.6 per nm² at 2.38–2.46 Å, S–Sc 1.3 per nm² at 2.60 Å, S–Ta 1.3 per nm² at 2.62 Å, Pb–Sc 1.3 per nm² at 3.26 Å", "structure": {"cell_A": [[-0.122, 7.434, 0.0], [-10.217, 0.0, 0.0], [0.0, 0.0, 56.0]], "symbols": "O O Sc Ta O O O O Ta Sc O O O O Sc Ta O O O O Ta Sc O O O O Sc Ta O O O O Ta Sc O O O O Sc Ta O O O O Sc Ta O O O O Sc Ta O O O O Ta Sc O O O O Sc Ta O O O O Ta Sc O O O O Sc Ta O O O O Ta Sc O O O O Sc Ta O O O O Ta Sc O O O O Sc Ta O O O O Sc Ta O O O O Sc Ta O O O O Ta Sc O O Pb S Pb S Pb S Pb S Pb S Pb S Pb S Pb S Pb S Pb S Pb S Pb S Pb S Pb S Pb S Pb S Pb S Pb S Pb S Pb S Pb S Pb S Pb S Pb S Pb S Pb S Pb S Pb S Pb S Pb S Pb S Pb S Pb S", "substrate_atoms": 120, "positions_from_the_learned_potential_A": [[-3.29, 4.35, 7.6], [-3.74, 0.9, 7.54], [-3.51, 6.35, 8.17], [-3.76, 2.64, 8.28], [-5.49, 3.02, 8.69], [-1.76, 6.92, 8.79], [-2.88, 2.36, 9.92], [-4.5, 6.03, 9.93], [-1.08, 6.92, 10.52], [-1.08, 3.19, 10.56], [-0.23, 1.21, 10.76], [-1.99, 5.03, 10.8], [-2.73, 7.32, 11.57], [-4.44, 3.72, 11.62], [-3.61, 1.68, 11.83], [-3.64, 5.41, 11.83], [-0.16, 6.38, 12.36], [-1.89, 2.67, 12.48], [-2.89, 5.33, 13.56], [-4.57, 1.63, 13.66], [-1.09, 2.62, 14.19], [-1.16, 6.33, 14.2], [-0.33, 4.33, 14.4], [-2.02, 0.71, 14.43], [-2.73, 2.98, 15.26], [-4.53, 6.79, 15.29], [-3.71, 4.8, 15.49], [-3.65, 1.08, 15.5], [-0.17, 2.07, 16.03], [-1.98, 5.8, 16.13], [-2.89, 1.0, 17.22], [-4.69, 4.73, 17.32], [-1.22, 5.72, 17.86], [-1.16, 2.0, 17.86], [-0.33, 0.0, 18.06], [-2.14, 3.81, 18.1], [-2.85, 6.08, 18.92], [-4.53, 2.46, 18.96], [-3.71, 0.46, 19.16], [-3.77, 4.18, 19.16], [-0.29, 5.17, 19.7], [-1.98, 1.47, 19.8], [-3.02, 4.08, 20.89], [-4.7, 0.4, 20.98], [-1.3, 5.08, 21.49], [-1.23, 1.41, 21.53], [-0.39, 3.08, 21.77], [-2.24, 6.92, 21.78], [-2.84, 1.78, 22.56], [-4.63, 5.62, 22.6], [-3.9, 3.57, 22.85], [-3.83, 7.31, 22.9], [-0.37, 0.79, 23.42], [-2.1, 4.45, 23.34], [-3.06, 7.26, 24.59], [-4.63, 3.89, 24.73], [-1.07, 4.03, 24.84], [-1.22, 0.45, 25.27], [-1.12, 5.61, 25.81], [-1.67, 2.46, 25.6], [-8.39, 4.35, 7.6], [-8.85, 0.9, 7.54], [-8.62, 6.35, 8.17], [-8.87, 2.64, 8.28], [-0.38, 3.02, 8.69], [-6.87, 6.92, 8.79], [-7.98, 2.36, 9.92], [-9.61, 6.03, 9.93], [-6.19, 6.92, 10.52], [-6.19, 3.19, 10.56], [-5.34, 1.21, 10.76], [-7.1, 5.03, 10.8], [-7.84, 7.32, 11.57], [-9.55, 3.72, 11.62], [-8.72, 1.68, 11.83], [-8.75, 5.41, 11.83], [-5.27, 6.38, 12.36], [-7.0, 2.67, 12.48], [-7.99, 5.33, 13.56], [-9.68, 1.63, 13.66], [-6.2, 2.62, 14.19], [-6.26, 6.33, 14.2], [-5.44, 4.33, 14.4], [-7.13, 0.71, 14.43], [-7.83, 2.98, 15.26], [-9.64, 6.79, 15.29], [-8.82, 4.8, 15.49], [-8.76, 1.08, 15.5], [-5.28, 2.07, 16.03], [-7.09, 5.8, 16.13], [-7.99, 1.0, 17.22], [-9.8, 4.73, 17.32], [-6.32, 5.72, 17.86], [-6.26, 2.0, 17.86], [-5.44, 0.0, 18.06], [-7.25, 3.81, 18.1], [-7.96, 6.08, 18.92], [-9.64, 2.46, 18.96], [-8.82, 0.46, 19.16], [-8.88, 4.18, 19.16], [-5.4, 5.17, 19.7], [-7.09, 1.47, 19.8], [-8.07, 4.13, 20.88], [-9.77, 0.44, 21.03], [-6.34, 5.17, 21.52], [-6.28, 1.4, 21.49], [-5.59, 3.14, 21.7], [-7.36, 6.94, 21.86], [-7.82, 1.73, 22.79], [-9.82, 5.53, 22.67], [-8.79, 3.56, 22.76], [-9.07, 7.25, 22.85], [-5.28, 1.0, 23.34], [-7.14, 4.58, 23.51], [-8.55, 7.3, 24.63], [-9.51, 3.58, 24.65], [-6.27, 4.56, 25.17], [-6.67, 0.8, 24.77], [-5.95, 6.42, 25.29], [-6.89, 2.59, 25.72], [-5.72, 0.65, 48.46], [-4.21, 2.83, 48.39], [-5.86, 4.2, 46.56], [-7.55, 1.72, 46.63], [-5.81, 0.46, 44.28], [-4.09, 3.02, 44.26], [-5.85, 4.21, 42.28], [-7.51, 1.73, 42.28], [-5.79, 0.49, 40.19], [-4.13, 2.97, 40.19], [-5.85, 4.21, 38.1], [-7.51, 1.73, 38.1], [-5.79, 0.49, 36.01], [-4.13, 2.97, 36.01], [-5.85, 4.21, 33.93], [-7.51, 1.73, 33.93], [-5.77, 0.51, 31.89], [-4.17, 2.92, 31.96], [-5.82, 4.16, 29.67], [-7.45, 1.72, 29.61], [-5.56, 0.66, 27.89], [-4.11, 2.9, 27.92], [-9.17, 3.13, 48.46], [-7.66, 5.31, 48.39], [-9.3, 6.68, 46.56], [-0.78, 4.2, 46.63], [-9.26, 2.93, 44.28], [-7.54, 5.5, 44.26], [-9.3, 6.69, 42.28], [-0.74, 4.21, 42.28], [-9.24, 2.97, 40.19], [-7.57, 5.45, 40.19], [-9.3, 6.69, 38.1], [-0.74, 4.21, 38.1], [-9.24, 2.97, 36.01], [-7.57, 5.45, 36.01], [-9.3, 6.69, 33.93], [-0.74, 4.21, 33.93], [-9.18, 3.02, 31.83], [-7.64, 5.39, 31.93], [-9.31, 6.66, 29.64], [-0.74, 4.31, 29.66], [-8.72, 2.83, 27.15], [-7.41, 5.1, 27.46], [-2.4, 5.61, 48.46], [-0.77, 0.35, 48.39], [-2.41, 1.72, 46.56], [-4.23, 6.68, 46.63], [-2.49, 5.41, 44.28], [-0.64, 0.54, 44.26], [-2.4, 1.73, 42.28], [-4.19, 6.69, 42.28], [-2.47, 5.45, 40.19], [-0.68, 0.49, 40.19], [-2.4, 1.73, 38.1], [-4.19, 6.69, 38.1], [-2.47, 5.45, 36.01], [-0.68, 0.49, 36.01], [-2.4, 1.73, 33.93], [-4.19, 6.69, 33.93], [-2.39, 5.45, 31.85], [-0.57, 0.34, 31.82], [-2.34, 1.84, 29.72], [-4.23, 6.79, 29.82], [-2.46, 5.51, 27.85], [-0.81, 0.42, 27.84]], "relaxed_positions_A": [[-3.29, 4.35, 7.6], [-3.74, 0.9, 7.54], [-3.51, 6.35, 8.17], [-3.76, 2.64, 8.28], [-5.49, 3.02, 8.69], [-1.76, 6.92, 8.79], [-2.88, 2.36, 9.92], [-4.5, 6.03, 9.93], [-1.08, 6.92, 10.52], [-1.08, 3.19, 10.56], [-0.23, 1.21, 10.76], [-1.99, 5.03, 10.8], [-2.73, 7.32, 11.57], [-4.44, 3.72, 11.62], [-3.61, 1.68, 11.83], [-3.64, 5.41, 11.83], [-0.16, 6.38, 12.36], [-1.89, 2.67, 12.48], [-2.89, 5.33, 13.56], [-4.57, 1.63, 13.66], [-1.09, 2.62, 14.19], [-1.16, 6.33, 14.2], [-0.33, 4.33, 14.4], [-2.02, 0.71, 14.43], [-2.73, 2.98, 15.26], [-4.53, 6.79, 15.29], [-3.71, 4.8, 15.49], [-3.65, 1.08, 15.5], [-0.17, 2.07, 16.03], [-1.98, 5.8, 16.13], [-2.89, 1.0, 17.22], [-4.69, 4.73, 17.32], [-1.22, 5.72, 17.86], [-1.16, 2.0, 17.86], [-0.33, 0.0, 18.06], [-2.14, 3.81, 18.1], [-2.85, 6.08, 18.92], [-4.53, 2.46, 18.96], [-3.71, 0.46, 19.16], [-3.77, 4.18, 19.16], [-0.29, 5.17, 19.7], [-1.98, 1.47, 19.8], [-3.01, 4.08, 20.88], [-4.7, 0.39, 20.98], [-1.3, 5.08, 21.5], [-1.23, 1.39, 21.53], [-0.39, 3.07, 21.75], [-2.25, 6.9, 21.77], [-2.85, 1.77, 22.55], [-4.63, 5.6, 22.59], [-3.9, 3.56, 22.85], [-3.84, 7.29, 22.89], [-0.37, 0.77, 23.41], [-2.09, 4.43, 23.35], [-3.07, 7.25, 24.57], [-4.64, 3.83, 24.72], [-1.1, 4.02, 24.88], [-1.23, 0.43, 25.29], [-1.13, 5.62, 25.82], [-1.69, 2.43, 25.6], [-8.39, 4.35, 7.6], [-8.85, 0.9, 7.54], [-8.62, 6.35, 8.17], [-8.87, 2.64, 8.28], [-0.38, 3.02, 8.69], [-6.87, 6.92, 8.79], [-7.98, 2.36, 9.92], [-9.61, 6.03, 9.93], [-6.19, 6.92, 10.52], [-6.19, 3.19, 10.56], [-5.34, 1.21, 10.76], [-7.1, 5.03, 10.8], [-7.84, 7.32, 11.57], [-9.55, 3.72, 11.62], [-8.72, 1.68, 11.83], [-8.75, 5.41, 11.83], [-5.27, 6.38, 12.36], [-7.0, 2.67, 12.48], [-7.99, 5.33, 13.56], [-9.68, 1.63, 13.66], [-6.2, 2.62, 14.19], [-6.26, 6.33, 14.2], [-5.44, 4.33, 14.4], [-7.13, 0.71, 14.43], [-7.83, 2.98, 15.26], [-9.64, 6.79, 15.29], [-8.82, 4.8, 15.49], [-8.76, 1.08, 15.5], [-5.28, 2.07, 16.03], [-7.09, 5.8, 16.13], [-7.99, 1.0, 17.22], [-9.8, 4.73, 17.32], [-6.32, 5.72, 17.86], [-6.26, 2.0, 17.86], [-5.44, 0.0, 18.06], [-7.25, 3.81, 18.1], [-7.96, 6.08, 18.92], [-9.64, 2.46, 18.96], [-8.82, 0.46, 19.16], [-8.88, 4.18, 19.16], [-5.4, 5.17, 19.7], [-7.09, 1.47, 19.8], [-8.08, 4.13, 20.87], [-9.78, 0.42, 21.01], [-6.34, 5.15, 21.53], [-6.29, 1.38, 21.5], [-5.58, 3.12, 21.7], [-7.36, 6.92, 21.85], [-7.85, 1.72, 22.73], [-9.81, 5.53, 22.65], [-8.81, 3.56, 22.77], [-9.06, 7.26, 22.84], [-5.31, 0.95, 23.35], [-7.14, 4.54, 23.5], [-8.52, 7.29, 24.62], [-9.55, 3.56, 24.63], [-6.28, 4.5, 25.17], [-6.63, 0.74, 24.85], [-5.93, 6.35, 25.29], [-6.92, 2.57, 25.72], [-5.72, 0.63, 48.47], [-4.21, 2.81, 48.4], [-5.86, 4.19, 46.57], [-7.56, 1.7, 46.64], [-5.82, 0.44, 44.29], [-4.09, 3.01, 44.26], [-5.85, 4.2, 42.29], [-7.52, 1.72, 42.29], [-5.79, 0.48, 40.2], [-4.13, 2.96, 40.2], [-5.85, 4.2, 38.11], [-7.52, 1.72, 38.11], [-5.79, 0.48, 36.02], [-4.13, 2.96, 36.02], [-5.85, 4.2, 33.94], [-7.52, 1.72, 33.94], [-5.76, 0.51, 31.92], [-4.17, 2.91, 31.96], [-5.81, 4.17, 29.7], [-7.47, 1.7, 29.61], [-5.54, 0.66, 27.93], [-4.11, 2.89, 27.92], [-9.17, 3.11, 48.47], [-7.66, 5.29, 48.4], [-9.3, 6.66, 46.57], [-0.78, 4.18, 46.64], [-9.26, 2.92, 44.29], [-7.54, 5.49, 44.26], [-9.3, 6.67, 42.29], [-0.74, 4.2, 42.29], [-9.24, 2.96, 40.2], [-7.58, 5.43, 40.2], [-9.3, 6.67, 38.11], [-0.74, 4.2, 38.11], [-9.24, 2.96, 36.02], [-7.58, 5.43, 36.02], [-9.3, 6.67, 33.94], [-0.74, 4.2, 33.94], [-9.18, 3.01, 31.86], [-7.64, 5.37, 31.91], [-9.28, 6.65, 29.66], [-0.73, 4.27, 29.64], [-8.73, 2.84, 27.24], [-7.39, 5.09, 27.47], [-2.4, 5.59, 48.47], [-0.77, 0.34, 48.4], [-2.41, 1.71, 46.57], [-4.23, 6.66, 46.64], [-2.49, 5.4, 44.29], [-0.65, 0.53, 44.26], [-2.41, 1.72, 42.29], [-4.19, 6.67, 42.29], [-2.47, 5.43, 40.2], [-0.68, 0.48, 40.2], [-2.41, 1.72, 38.11], [-4.19, 6.67, 38.11], [-2.47, 5.43, 36.02], [-0.68, 0.48, 36.02], [-2.41, 1.72, 33.94], [-4.19, 6.67, 33.94], [-2.39, 5.45, 31.89], [-0.58, 0.32, 31.82], [-2.32, 1.85, 29.74], [-4.26, 6.77, 29.83], [-2.45, 5.52, 27.88], [-0.8, 0.41, 27.86]], "largest_force_eV_per_A": 0.045}, "notes_on_the_results": {"warnings": ["Spin–orbit coupling may close or invert PbS's gap, so its edges may be out by a few tenths of an eV.", "The comparison with measurements had no search of the whole zone, and took every spin–orbit shift from r²SCAN, so it doesn't test how the edges of PbS are found here."]}, "run_times": ["structure search with the learned potential PET-MAD and D3 (186 atoms): 298 s on 16 vCPUs (AMD EPYC).", "r²SCAN+rVV10 potentials and edges of a bulk crystal in our DFT code, 2 runs (2 to 12 atoms): 5 s each on 16 vCPUs (AMD EPYC).", "HSE06 band edges of a bulk crystal in our DFT code, 2 runs (2 to 12 atoms): 8 to 11 s each on 16 vCPUs (AMD EPYC).", "r²SCAN+rVV10 relaxation of a slab in our DFT code, 3 runs (66 to 186 atoms): 44 to 398 s each on 16 vCPUs (AMD EPYC).", "r²SCAN+rVV10 single point of a slab in our DFT code, 3 runs (66 to 186 atoms): 53 to 300 s each on 16 vCPUs (AMD EPYC, Intel Xeon).", "HSE06 band edges of ScTaO₄, at listed points and over the zone, in our DFT code (12 atoms): 17 s on 16 vCPUs (AMD EPYC).", "HSE06 band edges of PbS, at listed points and over the zone, in our DFT code (2 atoms): 9 s on 16 vCPUs (AMD EPYC).", "HSE06 band edges of PbS over the zone, without and with spin–orbit coupling, each started from r²SCAN, in our DFT code (2 atoms): 54 s on 16 vCPUs (Intel Xeon)."]}